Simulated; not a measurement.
{"reaction": "Ru(C2H5)Cp(CO)2 + AlCl3 → RuCpCl(CO)2 + Al(C2H5)Cl2", "what": "Exchange of ligands in the gas: C2H5 on Ru changes places with Cl on the Al of AlCl3.", "abbreviations": {"Cp": "cyclopentadienyl, C5H5"}, "about": "One reaction of two uncharged molecules in the gas. The first is a precursor for atomic layer or chemical vapour deposition, a fragment of one or the product of its earlier exchanges, and the other a co-reactant, etchant, by-product or radical that it may meet. Such reactions run where doses overlap, and are only analogues of those on a surface. The reaction was listed by rule, so the same pair may react faster in another way, and its molecules may never have been made. Each is taken as a monomer, though some, such as BH3 and many of Al's, dimerise. Formulas show which atoms are joined, and no multiple bonds.", "method": {"program": "PySCF 2.15.1, in Gaussian basis sets with density fitting. Elements beyond Kr have scalar-relativistic core potentials, and lighter ones no relativity.", "search": "The learned potential OrbMol-v2 searched each molecule's shapes, conformers and spins. It sought the path from random guesses with the bonds half made, and by drawing the free molecules together, and followed each saddle down on both sides. Isomers of one complex are taken to interconvert freely.", "structures": "The lowest few forms of each molecule and the lowest path's saddles were relaxed in ωB97X-D3(BJ), in def2-TZVP with def2-SVP on C and H. So were that path's intermediates, and the reactants' complex and the deepest one where the potential binds them by over 34 kJ/mol, in one whole spin. That functional also gave the harmonic vibrations (by finite differences), the dipoles, the Mayer bond orders and the Hirshfeld charges, whose free atoms are spherical, spin-restricted Hartree–Fock ones.", "energies": "Single points on those structures in def2-TZVPD, with no counterpoise correction. ωB97M-V is the main method, and each molecule has the spin that is lowest in it. Open shells are unrestricted, and so is a singlet saddle, pair's complex or molecule with a partly filled d shell, where ωB97X-D3(BJ) finds that lower. Those states were tested for stability only in that functional, from which the others start. The d⁰ molecules of Cr, Ru and Os were tested too, unless a doubt says otherwise, but are taken as open shells only where all four functionals prefer that by 8 kJ/mol or more, since exact exchange favours it. Other singlet molecules are restricted and untested. r²SCAN has no exact exchange, and usually puts barriers too low. Spin–orbit coupling is left out, but for the levels of free O, OH and halogen atoms, which are from separate first-order PBE0 runs in our DFT code.", "thermal_terms": "Ideal gases at 1 bar, of rigid rotors with unscaled harmonic vibrations, each in one conformer. The entropy of modes under about 100 cm⁻¹ is damped by Grimme's formula. All the methods share these terms.", "rates": "Transition-state theory from the free reactants over each saddle, with Eckart's tunnelling. That is in series with their meeting, as hard spheres 5 Å across, and with the products' parting, by detailed balance with such a meeting (or for a single product, with its falling apart at kT/h). They're forward rates, in the limit of high pressure, with any complex in a steady state. An error of 10 kJ/mol changes one eightfold at 300 °C. The shared entropies' error can be tenfold too, and isn't in the spread."}, "known_errors": ["Against measurements on small molecules, ωB97M-V missed three of our five marks. Its reaction enthalpies are off by 7 kJ/mol on average (8%) in 27 cases with no transition metal, which passed, and by 20 (24%) in 14 with one, which missed. Its 16 rates of abstraction are off threefold on average, which passed. Its 12 other rates are off twentyfold, and their changes between like cases by 106%, which missed. The worst are its only two of transition metals: Ti(NMe2)4 with NH3 is ten million times too slow, for no known reason, and Fe(CO)4 with H2, which changes spin, 20,000 times too fast. Its 20 activation energies are off by 7 kJ/mol (42%), which missed. In that order CCSD(T), which lacks that Ti case, is off by 6%, 16%, elevenfold, eightfold and 21%. Four more cases have no calculated rate. Nearly all the rates are of silanes and germanes, and none is of Mo, W, Ru, Rh or Ir, nor of an exchange between centres, a silylation, an addition to an oxo or a transfer of O.", "In 47 random cases with a rate, most of them small, a separate search from other random starts gave one over ten times higher in 1 (2%), by 300,000 times, and over ten times lower in 2.", "DFT refines only the potential's lowest saddle for a stage, unless that fails. "], "molecules": {"Ru(C2H5)Cp(CO)2": {"spin": "singlet", "reacting_bonds": ["Ru–C 2.13 Å, order 0.91"], "charges_e": ["Ru +0.33"], "dipole_D": 2.94, "symmetry_number": 1}, "AlCl3": {"spin": "singlet", "reacting_bonds": ["Al–Cl 2.07 Å, order 1.27"], "charges_e": ["Al +0.54"], "dipole_D": 0.0, "symmetry_number": 6}, "RuCpCl(CO)2": {"spin": "singlet", "reacting_bonds": ["Ru–Cl 2.37 Å, order 0.89"], "charges_e": ["Ru +0.33"], "dipole_D": 5.83, "symmetry_number": 1}, "Al(C2H5)Cl2": {"spin": "singlet", "reacting_bonds": ["Al–C 1.93 Å, order 1.09"], "charges_e": ["Al +0.55"], "dipole_D": 2.18, "symmetry_number": 1}}, "reaction_enthalpy_at_298_K_kJ_mol": {"ωB97M-V": 46.1, "PW6B95-D3(BJ)": 48.3, "PBE0-D3(BJ)": 51.3, "r²SCAN-D4": 60.8, "range": "14.7 kJ/mol, 28% of their mean size", "signs": "agree"}, "of_which_zero_point_kJ_mol": -3.2, "reaction_entropy_at_298_K_J_mol_K": 23.3, "ωB97M-V_reaction_free_energy_at_1_bar_kJ_mol": {"100 °C": 37.8, "200 °C": 36.0, "300 °C": 34.3, "400 °C": 32.6}, "paths": [{"whole_spin": "singlet", "tries": 224, "path": "The lowest found. A lower one may exist.", "stages": [{"saddle_between": "the reactants' complex and the products' complex, by descents in DFT", "imaginary_mode_cm-1": "170i", "enthalpy_over_the_free_reactants_at_298_K_kJ_mol": {"ωB97M-V": 24.8, "PW6B95-D3(BJ)": 24.5, "PBE0-D3(BJ)": 32.4, "r²SCAN-D4": 41.1, "range": "16.6 kJ/mol, 54% of their mean size", "signs": "agree"}, "of_which_zero_point_kJ_mol": -2.9, "entropy_at_298_K_J_mol_K": -177.3, "parting": ["Ru–C 3.19 Å, order 0.07", "Al–Cl 2.21 Å, order 0.80"], "forming": ["Ru–Cl 3.09 Å, order 0.22", "Al–C 1.96 Å, order 0.94"], "charge_on_the_first_reactants_atoms_e": 0.45, "structure_Å": "Ru 0.00 0.00 0.00; C 1.43 0.89 -2.71; H 0.60 0.53 -2.04; H 0.94 0.95 -3.69; C 2.59 -0.10 -2.72; H 3.08 -0.17 -1.73; H 3.37 0.24 -3.43; H 2.30 -1.12 -3.03; C -1.05 1.88 0.64; H -0.59 2.85 0.55; C -0.97 1.00 1.74; H -0.45 1.20 2.68; C -1.61 -0.24 1.37; H -1.76 -1.11 2.01; C -2.19 -0.05 0.06; H -2.77 -0.79 -0.49; C -1.80 1.22 -0.41; H -2.02 1.67 -1.38; C 0.03 -1.58 -1.06; O -0.06 -2.54 -1.66; C 1.49 -0.62 1.06; O 2.30 -1.00 1.75; Al 1.82 2.66 -1.96; Cl 2.23 2.14 0.15; Cl 3.49 3.69 -2.77; Cl 0.02 3.86 -1.94"}], "lowest_complexes_found": [{"what": "the products' complex", "enthalpy_over_the_free_reactants_at_298_K_kJ_mol": {"ωB97M-V": -80.6, "PW6B95-D3(BJ)": -76.3, "PBE0-D3(BJ)": -71.3, "r²SCAN-D4": -56.2, "range": "24.4 kJ/mol, 34% of their mean size", "signs": "agree"}, "entropy_at_298_K_J_mol_K": -167.1, "parting": ["Ru–C 5.46 Å, order 0.00", "Al–Cl 2.29 Å, order 0.63"], "forming": ["Ru–Cl 2.42 Å, order 0.65", "Al–C 1.94 Å, order 1.05"], "charge_on_the_first_reactants_atoms_e": 0.31}, {"what": "the reactants' complex", "enthalpy_over_the_free_reactants_at_298_K_kJ_mol": {"ωB97M-V": -59.4, "PW6B95-D3(BJ)": -60.9, "PBE0-D3(BJ)": -63.1, "r²SCAN-D4": -68.9, "range": "9.5 kJ/mol, 15% of their mean size", "signs": "agree"}, "entropy_at_298_K_J_mol_K": -166.8, "parting": ["Ru–C 2.14 Å, order 0.92", "Al–Cl 2.10 Å, order 1.15"], "forming": ["Ru–Cl 4.57 Å, order 0.00", "Al–C 4.81 Å, order 0.00"], "other_bonds_between_the_two": ["O–Al 1.97 Å, order 0.48"], "charge_on_the_first_reactants_atoms_e": 0.29}]}], "rates": {"°C": [100, 200, 300, 400], "log10_rate_constant_cm3_per_molecule_and_s": {"ωB97M-V": [-19.3, -18.5, -18.0, -17.6], "PW6B95-D3(BJ)": [-19.3, -18.5, -17.9, -17.5], "PBE0-D3(BJ)": [-20.4, -19.3, -18.7, -18.2], "r²SCAN-D4": [-21.6, -20.3, -19.4, -18.8], "range": [2.3, 1.8, 1.5, 1.3]}, "ωB97M-V_log10_chance_per_collision": [-9.7, -8.9, -8.4, -8.1], "ωB97M-V_limited_at_300_°C_by": "a saddle", "ωB97M-V_tunnelling_factor_at_the_highest_saddle": [1.0, 1.0, 1.0, 1.0]}, "run_times": ["search over shapes, conformers and spins, with the learned potential OrbMol-v2, 4 runs (4 to 22 atoms): 13 to 219 s each on 4 vCPUs (AMD EPYC).", "ωB97X-D3(BJ) relaxations and vibrations, and single points in four functionals, in PySCF, 3 runs (10 to 22 atoms): 275 to 4,046 s each on 8 vCPUs (AMD EPYC, Intel Xeon).", "ωB97X-D3(BJ) relaxations and vibrations, and single points in four functionals, in PySCF (4 atoms): 68 s on 4 vCPUs (AMD EPYC).", "search for a reaction's path, with the learned potential OrbMol-v2, 2 runs (26 atoms): 2,098 to 2,811 s each on 16 vCPUs (AMD EPYC).", "ωB97X-D3(BJ) saddle search and vibrations, and single points in four functionals, in PySCF (26 atoms): 7,198 s on 32 vCPUs (AMD EPYC).", "ωB97X-D3(BJ) relaxation of a complex, its vibrations, and single points in four functionals, in PySCF, 2 runs (26 atoms): 4,156 to 4,954 s each on 32 vCPUs (AMD EPYC)."]}